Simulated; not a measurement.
{"formula": "AgTi2(AsO4)3", "space_group": "R-3c", "property": "elastic stiffness", "method": {"name": "r²SCAN, from the stresses under small strains with the atoms relaxed, at 0 K", "program": "dft", "known_error": "In our tests of r²SCAN on semiconductors and insulators without moments, the bulk modulus was typically 6% from the measured one (167 crystals), and the shear modulus 4%, mostly too high (57)."}, "notes": ["The remaining notes are on the crystal's structure and ground state.", "r²SCAN puts Cu's and Ag's filled d levels too high, so such a compound's gap is typically 0.8 to 1.5 eV too narrow, and can close."], "caution": "Some of these results are doubtful; see the notes after them.", "values": {"bulk_modulus_GPa": null, "shear_modulus_GPa": null, "young_modulus_GPa": null, "poisson_ratio": null, "elastically_stable": null, "elastic_constants_GPa": null, "density_g_per_cm3": 4.01}, "structure": {"cell": {"a": 8.881, "c": 22.561}, "sites": [["Ag", "6b", 0, 0, 0], ["Ti", "12c", 0, 0, 0.1439], ["As", "18e", 0.2855, 0, 0.25], ["O", "36f", 0.0281, 0.1933, 0.1892], ["O", "36f", 0.0295, 0.1844, 0.9123]], "relaxed_in": "r²SCAN", "starting_structure": "a guess, made by putting other elements into another crystal's structure, and relaxing or resizing it with learned potentials"}, "ground_state": {"method": "r²SCAN", "program": "dft", "energy_above_hull_meV_per_atom": 0, "magnetic_order": "none"}, "notes_on_the_results": {"notes": ["A strain of about 1% moves atoms by up to 0.22 Å, too far for the stresses to be taken as linear in it, so there are no reliable elastic constants. The crystal is very soft along that motion, or unstable. Atoms of the site O1, counting that element's sites in the structure's order, move furthest, one of them roughly along [1−11], under the strain ε₃ = −1%, ε₄ = −0.8%, ε₅ = +1.3% (x along a and y in the plane of a and b).", "A linear fit to the stresses all the same gives, in GPa, C₁₁ = 173, C₁₂ = 62.1, C₁₃ = 67.2, C₃₃ = 153, C₄₄ = 34.5, C₁₄ = −14.4 (atoms relaxed under strains of about 1%, x along a and y in the plane of a and b). Hill's mean of those gives a bulk modulus of 99.1 GPa and a shear modulus of 42.2 GPa. These numbers may be far off, and don't count as results."]}, "run_times": {"this_property": ["r²SCAN relaxation in a fixed cell for the elastic constants, 4 runs (36 atoms, 50 k-points): from 39 s (6 steps) to 82 s (9 steps) on 16 vCPUs (AMD EPYC), summing to 4.0 min."]}}